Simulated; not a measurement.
{"formula": "Ag3In2GaSe6", "space_group": "C2", "property": "effective masses", "method": {"name": "r²SCAN+rVV10 without spin–orbit coupling or phonons, as the bare bands' conductivity masses, averaged over each edge's carriers at 300 K", "program": "The DFT code and BoltzTraP2 26.3.1"}, "notes": ["A carrier's mass is the harmonic mean over directions.", "The distance to the next band is the least at one k-point, among the states within 0.1 eV of the edge.", "Spin–orbit coupling on its heavy atoms can change the masses markedly.", "The remaining notes are on the crystal's structure and ground state.", "r²SCAN+rVV10 puts Cu's and Ag's filled d levels too high, so such a compound's gap is typically 0.6 to 1.1 eV too narrow, and can close."], "caution": "Some of these results are doubtful; see the notes after them.", "values": {"electron_mass_mₑ": 0.087, "electron_masses_by_direction_mₑ": {"along b": 0.078, "across that direction": 0.092}, "electron_density_of_states_mass_mₑ": 0.08, "effective_density_of_conduction_states_at_300_K_per_cm3": 5.6e+17, "conduction_bottom_at": "Γ", "distance_to_the_next_conduction_band_eV": 1.51, "hole_mass_mₑ": 0.58, "hole_masses_by_direction_mₑ": {"along b": 0.35, "at 17° from a": 0.84, "at 17° from the normal to the ab plane": 0.85}, "hole_density_of_states_mass_mₑ": 0.7, "effective_density_of_valence_states_at_300_K_per_cm3": 1.5e+19, "valence_top_at": "Γ", "distance_to_the_next_valence_band_eV": 0.11}, "structure": {"cell": {"a": 8.586, "b": 11.496, "c": 13.589, "beta": 108.41}, "sites": [["Ag", "2a", 0, 0, 0], ["Ag", "2b", 0, 0.2489, 0.5], ["Ag", "4c", 0.1601, 0.4937, 0.3293], ["Ag", "4c", 0.1684, 0.7439, 0.8438], ["In", "2a", 0, 0.4964, 0], ["In", "2b", 0, 0.7429, 0.5], ["In", "4c", 0.1592, 0.9952, 0.3285], ["Ga", "4c", 0.1662, 0.2471, 0.8321], ["Se", "4c", 0.0678, 0.1306, 0.1672], ["Se", "4c", 0.0849, 0.8653, 0.6687], ["Se", "4c", 0.0949, 0.3652, 0.677], ["Se", "4c", 0.1, 0.6273, 0.1642], ["Se", "4c", 0.2417, 0.3685, 0.9851], ["Se", "4c", 0.2496, 0.6159, 0.5017]], "relaxed_in": "r²SCAN+rVV10", "starting_structure": "a guess, made by putting other elements into another crystal's structure, and relaxing or resizing it with learned potentials"}, "ground_state": {"method": "r²SCAN+rVV10", "program": "dft", "energy_above_hull_meV_per_atom": 2, "magnetic_order": "none"}, "notes_on_the_results": {"notes": ["The gap of these bands, 0.51 eV, is well under HSE06's with spin–orbit coupling, 1.05, so a light band's mass is probably too light."], "on_the_method": {"known_error": "These bands' gap is far from HSE06's, which our tests don't cover, and a light band's mass can then be off by a factor of two or more."}}, "run_times": {"this_property": ["r²SCAN+rVV10 single point with band energies, 6 runs (24 atoms, 45 k-points): from 37 s (bands at 24 k-points) to 3.6 min (bands at 320 k-points) on 16 vCPUs (AMD EPYC), summing to 16 min.", "BoltzTraP2, band interpolation and Boltzmann transport (24 atoms, 6 bands, 685 irreducible k-points): 12 s on 4 vCPUs (AMD EPYC).", "Together these used 4.2 vCPU-hours."]}}